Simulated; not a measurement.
{"property": "ideal shear strength", "host": "AlP", "host_structure": "zinc-blende", "load": "shear on (1 1 1) along [1 1 -2]", "series": ["Ideal strengths of zinc-blende AlP", "The ideal strength of zinc-blende crystals in shear on (1 1 1) along [1 1 -2]"], "definition": "The crystal's (1 1 1) planes, whose normal is z, are sheared evenly towards [1 1 -2], which is x, with its atoms and the other five stresses relaxed. The ideal strength is the first peak of the true stress against the engineering strain, along a path that keeps the cell's periodicity and the symmetry that the load leaves. It is an upper bound for a crystal with no defects, and real ones usually fail far below it.", "method": "r²SCAN, PBEsol and RPBE each relaxed the crystal and followed its own path, in VASP 6.6.1 (a patched build), in a cell of 2 atoms with 5,832 k-points and Gaussian smearing of 0.1 eV. All values are from plane waves to 600 eV and the PAW datasets Al and P_h. Stresses were corrected for the basis's Pulay stress. An optimiser of ours relaxed whatever the load's symmetry leaves free, until what was left should change the stress by about 1% or 0.02 GPa, though a point, even the peak, can be some 6% high where the crystal is about to give way. The highest point was then nudged, within that symmetry, and relaxed again more tightly. A fall of under 2% or 0.03 GPa isn't counted as a peak. The peak is the highest calculated point, so its strain can be off by half a step, and its stress can be about 2% low. HSE06 is a single point at r²SCAN's peak, on 125 k-points. Its stress is the slope of its energy along that path, with r²SCAN's change to the finer mesh added, so it only estimates its own peak. The runs had no spin, and at the highest stress a start from parallel moments found no lower state. r²SCAN's path was tested near its highest stress, and further back if it was unstable there. The test took the phonons by finite displacements (Phonopy), at the 16 wavevectors of a supercell of 32 atoms with 64 k-points, and long waves in every direction from the elastic constants under that stress. It misses instabilities at other wavevectors, and any that has healed by that strain. Wavevectors are in the conventional cell's reciprocal vectors. Gaps are those on the k-mesh. There is no spin–orbit coupling, zero-point motion or temperature.", "known_errors": "On the cases calculated so far, the main method missed its check against published measurements, most of them taken from abstracts or at second hand: a crystal's lowest limit in shear differed from the stress at an indenter's first pop-in by 38% (1.9 GPa) at the median of 22 crystals, and was the higher in 12, and the order was right in 83% of the pairs whose measurements differ by over 30%. In a sample of cases, a finer k-mesh with less smearing moved most peaks by under 1%, but several metals' by up to 7%. Where a curve pauses, the mesh can also decide whether that pause counts as the first peak, and so change the value severalfold. Single points in a second code, our DFT code, on the same structures gave most peak stresses within 2%, and all over 1 GPa within 6%. Where PBEsol's peak was estimated in the same way as HSE06's, as a test, it missed that functional's own by 1% at the median, but by over 10% in a few cases.", "doubts": ["Some of these results are doubtful; see the notes after them."], "peak_stress_GPa": {"r2SCAN": 8.0, "PBEsol": 5.61, "RPBE": 6.73, "HSE06": 7.84}, "agreement": "The methods span 2.39 GPa, or 34% of their mean size.", "strain_at_the_peak_percent": {"r2SCAN": 42.0, "PBEsol": 31.5, "RPBE": 35.0}, "how_the_path_ends": {"r2SCAN, PBEsol and RPBE": "The stress passes through a smooth peak."}, "earlier_instability": "In r²SCAN no tested phonon or long wave is clearly unstable at a strain of 35.0%, where the stress is 97% of its highest.", "peak_stress_over_modulus_under_this_load_r2SCAN": 0.191, "unstrained_crystal": {"space_group": "F-43m (216)", "conventional_cell_to_which_the_indices_refer": {"r2SCAN": {"a_ang": 5.474}, "PBEsol": {"a_ang": 5.472}, "RPBE": {"a_ang": 5.54}}, "modulus_under_this_load_from_the_elastic_constants_r2SCAN_GPa": 42, "the_same_from_a_parabola_through_the_path's_first_three_points_r2SCAN_GPa": 42, "structure_r2SCAN": {"cell_ang": [[-1.117, 1.935, 3.16], [-1.117, -1.935, 3.16], [2.235, 0.0, 3.16]], "atoms_ang": ["Al 0.000 0.000 0.000", "P 0.000 0.000 2.370"]}}, "path_r2SCAN": {"columns": ["strain_percent", "stress_GPa", "energy_meV_per_atom", "volume_change_percent", "strain_along_z_percent", "the_Al–P_bond_that_stretches_most_ang", "gap_eV"], "rows": ["0.0 | 0.0 | 0.0 | 0.0 | 0.0 | 2.37 | 1.92", "1.4 | 0.57 | 0.5 | 0.0 | 0.0 | 2.37 | 1.84", "3.5 | 1.38 | 3.2 | 0.0 | 0.0 | 2.371 | 1.71", "7.0 | 2.6 | 12.2 | -0.2 | 0.0 | 2.374 | 1.5", "10.5 | 3.64 | 26.5 | -0.4 | 0.0 | 2.378 | 1.29", "14.0 | 4.53 | 45.3 | -0.7 | -0.1 | 2.383 | 1.08", "17.5 | 5.27 | 68.0 | -1.1 | -0.2 | 2.388 | 0.87", "21.0 | 5.91 | 94.0 | -1.6 | -0.4 | 2.395 | 0.66", "24.5 | 6.45 | 122.9 | -2.3 | -0.6 | 2.402 | 0.43", "28.0 | 6.94 | 154.2 | -3.0 | -0.9 | 2.411 | 0.19", "31.5 | 7.38 | 187.8 | -3.8 | -1.3 | 2.42 | 0.0", "35.0 | 7.74 | 222.9 | -4.7 | -1.7 | 2.43 | 0.0", "38.5 | 7.96 | 259.2 | -5.8 | -2.1 | 2.438 | 0.0", "42.0 | 8.0 | 295.8 | -7.0 | -2.6 | 2.446 | 0.0", "45.5 | 7.99 | 332.3 | -8.4 | -3.1 | 2.454 | 0.0", "49.0 | 7.6 | 366.9 | -10.0 | -3.8 | 2.459 | 0.0"]}, "tests_of_stability_r2SCAN": {"columns": ["strain_percent", "lowest_phonon", "stiffness_of_the_softest_long_wave_GPa"], "rows": ["35.0 | 3.25 THz at q = (0, 0.5, -0.5) | 6.8"]}, "path_PBEsol_strain_percent_and_stress_GPa": "0.0 0.0; 1.4 0.5; 3.5 1.21; 7.0 2.25; 10.5 3.13; 14.0 3.86; 17.5 4.44; 21.0 4.92; 24.5 5.28; 28.0 5.54; 31.5 5.61; 35.0 5.59; 38.5 5.49", "path_RPBE_strain_percent_and_stress_GPa": "0.0 0.0; 1.4 0.53; 3.5 1.27; 7.0 2.4; 10.5 3.36; 14.0 4.19; 17.5 4.88; 21.0 5.45; 24.5 5.93; 28.0 6.32; 31.5 6.63; 35.0 6.73; 38.5 6.72; 42.0 6.68; 45.5 6.42", "at_the_highest_stress_r2SCAN": {"space_group": "Cm (8)", "stresses_xx_yy_zz_yz_xz_xy_GPa_tension_positive": [0.0, 0.02, -0.02, 0.0, 8.0, 0.0], "bonds_in_the_cell_with_their_lengths_unstrained_and_here_ang": ["1 Al–P: 2.37 to 2.45", "1 Al–P: 2.37 to 2.44", "2 Al–P: 2.37 to 2.35"], "structure": {"cell_ang": [[0.308, 2.025, 3.078], [0.308, -2.025, 3.078], [3.367, 0.0, 3.078]], "atoms_ang": ["Al -0.051 0.000 0.062", "P 1.047 0.000 2.247"]}}, "gaps_there_on_HSE06's_mesh_eV": {"HSE06": 0.0, "r2SCAN": 0.0}, "notes_on_the_results": {"doubts": ["The peak is far out, so a distortion that the path forbids may well set in much earlier."]}, "run_times": ["r²SCAN relaxation of the crystal, in VASP (2 atoms): 135 s on 16 vCPUs (AMD EPYC).", "r²SCAN relaxations along the path, in VASP, 3 runs (2 atoms): 347 to 1,250 s each on 16 vCPUs (AMD EPYC).", "r²SCAN single point at the peak, and a trial of moments, in VASP (2 atoms): 376 s on 16 vCPUs (AMD EPYC).", "HSE06 single point at the peak, in VASP (2 atoms): 43 s on 32 vCPUs (Intel Xeon).", "r²SCAN single point at the peak, in VASP (2 atoms): 15 s on 16 vCPUs (AMD EPYC).", "r²SCAN phonons and stiffness of the unstrained crystal, in VASP (32 atoms): 1,098 s on 32 vCPUs (AMD EPYC).", "r²SCAN phonons and stiffness of the strained crystal, in VASP (32 atoms): 2,331 s on 32 vCPUs (Intel Xeon).", "PBEsol relaxation of the crystal, in VASP (2 atoms): 14 s on 16 vCPUs (Intel Xeon).", "PBEsol relaxations along the path, in VASP (2 atoms): 499 s on 16 vCPUs (AMD EPYC).", "RPBE relaxation of the crystal, in VASP (2 atoms): 14 s on 16 vCPUs (Intel Xeon).", "RPBE relaxations along the path, in VASP (2 atoms): 619 s on 16 vCPUs (AMD EPYC)."]}